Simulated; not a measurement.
{"material": "P-4m2 CdZnTe₂(001) [zincblende (100)] on P4mm PbTiO₃(100)", "family": "junctions of semiconductors and insulators", "design": {"substrate": "PbTiO3", "film": "CdZnTe2", "fit": 1}, "method": "One abrupt interface between two stoichiometric slabs in vacuum, at 0 K, with the film strained to the substrate. Indices are on the axes of each space group's standard setting. Each crystal was relaxed beforehand in r²SCAN+rVV10 in VASP. The learned potential PET-MAD ranked its faces and endings, and with D3 chose the arrangement, and but for magnetic metals and some other magnets set the film's thinning and inner displacements and each slab's far face, which DFT holds as they are. r²SCAN+rVV10 in our DFT code (PAW, 480 eV, dipole correction) relaxed up to 6 Å on each side of the interface, and the same atoms of each slab alone, for up to three pairs of endings. The values are those of the pair with the highest work of separation less the cost of its two cuts, which is the potential's less what the bare slabs gain in DFT. Band edges are those of the unstrained bulk crystals in HSE06, plus any spin–orbit shift from r²SCAN in VASP, lined up by the atoms' potentials in each slab's middle, and followed to the interface along any field there.", "check_against_measurements": {"summary": "The valence offsets were compared with published measurements on 103 pairs, whatever face was measured, and the conduction offsets on 40, many of them derived from measured gaps. They were 0.91 and 0.93 eV off (root mean square). Half of the valence offsets were within 0.38 eV, but 19 missed by over 1 eV, and the worst by 3.9 eV. Sorted afterwards, those with a face that is said to be made neutral by a partly filled plane, or with a warning of a field, did no better than predicting no change, and those with a gap of over 6 eV were about 1.2 eV off. The work and the dipole are unchecked. About a fifth of the library was added after this comparison: most of its magnets, ordered alloys and semimetals, every crystal of over 24 atoms, and those with Pr, Nd or a noble gas.", "properties": {"valence offset": {"bar": "missed, with a mean error in a change of 0.92 eV, against a bar of 0.35 and 1.76 for predicting no change", "least_change_taken_as_resolved": "0.95 eV"}, "conduction offset": {"bar": "missed, with a mean error in a change of 0.70 eV, against a bar of 0.35 and 1.42 for predicting no change", "least_change_taken_as_resolved": "0.95 eV"}}}, "warnings": ["Under this face, CdZnTe₂'s ordered cell has planes with unlike shares of Cd and Zn, where a random alloy's are alike. So its bare levels and the values belong to this ordering and ending, and needn't be the alloy's.", "CdZnTe₂ is a small ordered cell, which stands for a crystal whose mixed atoms are usually disordered. Its gap and band edges may differ from a random one's by a few tenths of an eV.", "Nothing tests how far the two crystals would react in time, or whether this interface could be grown. Other faces, endings or oxygen contents can give very different values."], "caution": "Some of these results are doubtful; see the notes after them.", "substrate": {"formula": "PbTiO3", "space_group": "P4mm", "lattice_lengths_A": [3.895, 3.895, 4.133], "face": "(100)", "cells_in_the_ending": 1, "outer_planes_before_relaxing": "TiO₂, PbO at 1.9 Å", "on_the_relaxed_bare_face": "each element's outermost atom lies at a depth of 0.0 Å for O, 0.2 Å for Ti and 1.8 Å for Pb", "hse06_gap_eV": 2.86, "r2scan_rvv10_gap_without_spin_orbit_coupling_eV": 2.0, "spin_orbit_coupling_included": true, "bare_ionisation_energy_eV": 6.14, "bare_electron_affinity_eV": 3.28}, "film": {"formula": "CdZnTe2", "space_group": "P-4m2", "lattice_lengths_A": [4.431, 4.431, 6.381], "face": "(001)", "cells_in_the_ending": 2, "outer_planes_before_relaxing": "Zn, Te₂ at 1.5 Å", "on_the_relaxed_bare_face": "each element's outermost atom lies at a depth of 0.0 Å for Zn, 0.0 Å for Te and 1.7 Å for Cd", "note": "The lattice lengths are the unstrained crystal's, and the bare levels the strained film's.", "hse06_gap_eV": 1.53, "r2scan_rvv10_gap_without_spin_orbit_coupling_eV": 1.36, "spin_orbit_coupling_included": true, "bare_ionisation_energy_eV": 5.24, "bare_electron_affinity_eV": 3.71}, "fit": "4 cells of CdZnTe₂(001) on 5 of PbTiO₃(100), with [010] along [02-1], in 80.5 Å² and 189 atoms; the film is strained by +4.3% and −1.7% in the plane and −1.6% along its normal", "values": {"valence_offset_eV": 1.97, "conduction_offset_eV": 0.65, "work_of_separation_J_per_m2": 0.63, "shortest_distance_across_A": 2.05, "interface_dipole_eV": 1.07, "alignment": "staggered (type II), with the lower conduction edge in PbTiO₃ and the higher valence edge in CdZnTe₂"}, "standard_errors": {}, "definitions": {"valence_offset_eV": "The film's valence edge less the substrate's.", "conduction_offset_eV": "The film's conduction edge less the substrate's.", "work_of_separation_J_per_m2": "The energy to part the interface into two relaxed slabs, with the film still strained.", "shortest_distance_across_A": "The shortest distance between an atom of the substrate and one of the film.", "interface_dipole_eV": "How far joining raises the film's levels against the substrate's, from where a common vacuum level puts them."}, "search": ["the learned potential PET-MAD, with D3's dispersion, relaxed 32 placings of 2 pairs of endings, and has a work of separation of 0.61 J/m² for this one", "PbTiO₃ ends, before relaxing and in one cell of its face, in TiO₂, PbO at 1.9 Å", "CdZnTe₂(001) is made neutral by a partly filled outer plane, and ends, before relaxing and in 2 cells of its face, in Zn, Te₂ at 1.5 Å", "CdZnTe₂'s indices are on its ordered cell's axes, and its (001) is the (100) face of its parent zincblende"], "other_endings": ["in the same DFT with PbTiO₃ ending in PbO, TiO₂ at 1.9 Å, which ranks 0.15 J/m² behind: valence offset +1.38 eV, conduction offset +0.05 eV, dipole +1.48 eV and work of separation 0.49 J/m², with a bare ionisation energy of 5.13 eV for PbTiO₃ and Zn–O nearest across (its joined cell's furthest atom, of Zn, moved 0.88 Å; less sure, for a rearranged bare slab)"], "bonding": "shortest distance across 2.05 Å (Zn–O, the film's atom first); contacts within 1.17 times their covalent radii and 0.7 Å of both atoms' shortest: Zn–O 5.0 per nm² at 2.05–2.15 Å, Zn–Ti 1.2 per nm² at 2.77 Å, Te–Ti 3.7 per nm² at 2.89–3.18 Å", "structure": {"cell_A": [[-7.791, 4.133, 0.0], [-3.895, -8.266, 0.0], [0.0, 0.0, 56.0]], "symbols": "Pb O Ti O O Pb O Ti O O Pb O Ti O O Pb O Ti O O Pb O Ti O O Pb O Ti O O Pb O Ti O O Pb O Ti O O Pb O Ti O O Pb O Ti O O Pb O Ti O O Pb O Ti O O Pb O Ti O O Pb O Ti O O Pb O Ti O O Pb O Ti O O Pb O Ti O O Pb O Ti O O Pb O Ti O O Pb O Ti O O Pb O Ti O O Pb O Ti O O Pb O Ti O O Pb O Ti O O Pb O Ti O O Zn Te Te Cd Cd Te Te Zn Zn Te Te Cd Cd Te Te Zn Zn Te Te Cd Cd Te Te Zn Zn Te Te Cd Cd Te Te Zn Zn Te Te Cd Cd Te Te Zn Zn Te Te Cd Cd Te Te Zn Zn Te Te Cd Cd Te Te Zn Zn Te Te Cd Cd Te Te Zn", "substrate_atoms": 125, "positions_from_the_learned_potential_A": [[-7.78, -4.31, 6.76], [-5.85, -1.55, 6.75], [-5.84, -1.92, 8.59], [-5.85, -3.69, 8.61], [-7.79, -1.55, 8.63], [-7.78, -4.15, 10.62], [-5.85, -1.57, 10.6], [-5.84, -1.9, 12.53], [-5.84, -3.69, 12.53], [-7.79, -1.59, 12.53], [-7.79, -4.12, 14.48], [-5.84, -1.59, 14.48], [-5.84, -1.9, 16.43], [-5.84, -3.69, 16.43], [-7.79, -1.59, 16.43], [-7.79, -4.12, 18.37], [-5.84, -1.59, 18.37], [-5.89, -1.92, 20.29], [-5.85, -3.7, 20.3], [-7.8, -1.61, 20.26], [-7.7, -4.08, 22.3], [-5.94, -1.71, 22.23], [-5.99, -1.71, 24.06], [-6.07, -3.47, 24.43], [-7.87, -1.46, 24.25], [-7.78, -0.17, 6.76], [-5.85, 2.58, 6.75], [-5.84, 2.21, 8.59], [-5.85, 0.44, 8.61], [-7.79, 2.58, 8.63], [-7.78, -0.01, 10.62], [-5.85, 2.56, 10.6], [-5.84, 2.23, 12.53], [-5.84, 0.44, 12.53], [-7.79, 2.54, 12.53], [-7.79, 0.02, 14.48], [-5.84, 2.54, 14.48], [-5.84, 2.23, 16.43], [-5.84, 0.44, 16.43], [-7.79, 2.54, 16.43], [-7.79, 0.02, 18.37], [-5.84, 2.54, 18.37], [-5.84, 2.22, 20.28], [-5.81, 0.45, 20.32], [-7.77, 2.54, 20.32], [-8.0, 0.24, 22.46], [-5.75, 2.5, 22.24], [-5.76, 2.18, 24.07], [-5.76, 0.4, 23.92], [-7.55, 2.45, 24.41], [-3.89, -4.31, 6.76], [-1.95, -1.55, 6.75], [-1.94, -1.92, 8.59], [-1.95, -3.69, 8.61], [-3.9, -1.55, 8.63], [-3.89, -4.15, 10.62], [-1.95, -1.57, 10.6], [-1.95, -1.9, 12.53], [-1.95, -3.69, 12.53], [-3.9, -1.59, 12.53], [-3.9, -4.12, 14.48], [-1.95, -1.59, 14.48], [-1.95, -1.9, 16.43], [-1.95, -3.69, 16.43], [-3.9, -1.59, 16.43], [-3.9, -4.12, 18.37], [-1.95, -1.59, 18.37], [-1.95, -1.9, 20.31], [-1.96, -3.66, 20.31], [-3.9, -1.58, 20.35], [-3.93, -4.14, 22.37], [-1.88, -1.62, 22.28], [-2.24, -1.7, 24.18], [-1.81, -3.49, 24.36], [-4.0, -1.65, 24.08], [-3.89, -0.17, 6.76], [-5.85, -5.68, 6.75], [-5.84, -6.05, 8.59], [-1.95, 0.44, 8.61], [-7.79, -5.69, 8.63], [-3.89, -0.01, 10.62], [-5.85, -5.71, 10.6], [-5.84, -6.04, 12.53], [-1.95, 0.44, 12.53], [-7.79, -5.72, 12.53], [-3.9, 0.02, 14.48], [-5.84, -5.72, 14.48], [-5.84, -6.04, 16.43], [-1.95, 0.44, 16.43], [-7.79, -5.72, 16.43], [-3.9, 0.02, 18.37], [-5.84, -5.72, 18.37], [-5.83, -6.03, 20.3], [-1.93, 0.46, 20.33], [-7.78, -5.73, 20.31], [-3.98, 0.09, 22.13], [-5.87, -5.73, 22.35], [-5.76, -6.18, 24.23], [-1.91, 0.34, 24.21], [-7.72, -5.72, 24.46], [-7.78, 3.96, 6.76], [-9.74, -1.55, 6.75], [-9.73, -1.92, 8.59], [-9.74, -3.69, 8.61], [-3.9, -5.69, 8.63], [-7.78, 4.12, 10.62], [-9.74, -1.57, 10.6], [-9.74, -1.9, 12.53], [-9.74, -3.69, 12.53], [-3.9, -5.72, 12.53], [-3.9, -8.25, 14.48], [-9.74, -1.59, 14.48], [-9.74, -1.9, 16.43], [-9.74, -3.69, 16.43], [-3.9, -5.72, 16.43], [-3.9, -8.25, 18.37], [-9.74, -1.59, 18.37], [-9.72, -1.88, 20.31], [-9.75, -3.66, 20.37], [-3.9, -5.69, 20.37], [-11.65, -4.13, 22.33], [-9.72, -1.47, 22.27], [-9.74, -2.0, 24.14], [-9.65, -3.72, 23.91], [-3.84, -5.82, 24.15], [-10.71, -2.54, 49.24], [-9.64, -0.33, 49.25], [-5.92, -2.69, 49.25], [-1.94, 0.54, 47.45], [-3.89, -3.59, 47.47], [-2.93, -1.52, 45.78], [-4.86, -5.65, 45.78], [-10.71, -2.55, 44.32], [-8.76, 1.58, 44.32], [-9.74, -0.48, 42.91], [-5.84, -2.55, 42.91], [-1.95, 0.55, 41.17], [-3.9, -3.58, 41.17], [-2.92, -1.52, 39.51], [-4.87, -5.65, 39.51], [-10.71, -2.55, 38.04], [-8.76, 1.58, 38.04], [-9.74, -0.48, 36.63], [-5.84, -2.55, 36.63], [-1.95, 0.55, 34.89], [-3.9, -3.58, 34.89], [-2.92, -1.52, 33.23], [-4.87, -5.65, 33.23], [-10.71, -2.55, 31.76], [-8.76, 1.58, 31.76], [-9.8, -0.45, 30.37], [-5.77, -2.59, 30.35], [-1.99, 0.55, 28.72], [-3.88, -3.6, 28.45], [-2.38, -1.68, 27.06], [-5.34, -5.56, 27.04], [-8.24, 1.11, 25.85], [-4.86, -0.48, 49.24], [-3.8, 1.73, 49.25], [-7.87, 3.51, 49.25], [-7.79, -1.52, 47.45], [-5.84, 2.61, 47.47], [-8.77, -3.59, 45.78], [-6.81, 0.55, 45.78], [-4.87, -0.48, 44.32], [-6.82, -4.62, 44.32], [-3.89, 1.58, 42.91], [-7.79, 3.65, 42.91], [-7.79, -1.52, 41.17], [-5.84, 2.62, 41.17], [-8.76, -3.58, 39.51], [-6.82, 0.55, 39.51], [-4.87, -0.48, 38.04], [-6.82, -4.62, 38.04], [-3.89, 1.58, 36.63], [-7.79, 3.65, 36.63], [-7.79, -1.52, 34.89], [-5.84, 2.62, 34.89], [-8.76, -3.58, 33.23], [-6.82, 0.55, 33.23], [-4.87, -0.48, 31.76], [-6.82, -4.62, 31.76], [-3.98, 1.63, 30.37], [-7.76, 3.65, 30.37], [-7.76, -1.47, 28.75], [-5.89, 2.65, 28.47], [-9.23, -3.16, 27.02], [-6.23, 0.18, 27.06], [-7.27, -4.25, 25.84]], "relaxed_positions_A": [[-7.78, -4.31, 6.76], [-5.85, -1.55, 6.75], [-5.84, -1.92, 8.59], [-5.85, -3.69, 8.61], [-7.79, -1.55, 8.63], [-7.78, -4.15, 10.62], [-5.85, -1.57, 10.6], [-5.84, -1.9, 12.53], [-5.84, -3.69, 12.53], [-7.79, -1.59, 12.53], [-7.79, -4.12, 14.48], [-5.84, -1.59, 14.48], [-5.84, -1.9, 16.43], [-5.84, -3.69, 16.43], [-7.79, -1.59, 16.43], [-7.79, -4.12, 18.37], [-5.84, -1.59, 18.37], [-5.89, -1.92, 20.3], [-5.85, -3.7, 20.29], [-7.8, -1.61, 20.26], [-7.73, -4.07, 22.3], [-5.95, -1.7, 22.24], [-5.99, -1.74, 24.08], [-6.06, -3.5, 24.42], [-7.87, -1.48, 24.23], [-7.78, -0.17, 6.76], [-5.85, 2.58, 6.75], [-5.84, 2.21, 8.59], [-5.85, 0.44, 8.61], [-7.79, 2.58, 8.63], [-7.78, -0.01, 10.62], [-5.85, 2.56, 10.6], [-5.84, 2.23, 12.53], [-5.84, 0.44, 12.53], [-7.79, 2.54, 12.53], [-7.79, 0.02, 14.48], [-5.84, 2.54, 14.48], [-5.84, 2.23, 16.43], [-5.84, 0.44, 16.43], [-7.79, 2.54, 16.43], [-7.79, 0.02, 18.37], [-5.84, 2.54, 18.37], [-5.85, 2.22, 20.29], [-5.82, 0.44, 20.32], [-7.77, 2.54, 20.31], [-7.97, 0.22, 22.45], [-5.75, 2.51, 22.25], [-5.77, 2.18, 24.08], [-5.76, 0.41, 23.92], [-7.57, 2.45, 24.4], [-3.89, -4.31, 6.76], [-1.95, -1.55, 6.75], [-1.94, -1.92, 8.59], [-1.95, -3.69, 8.61], [-3.9, -1.55, 8.63], [-3.89, -4.15, 10.62], [-1.95, -1.57, 10.6], [-1.95, -1.9, 12.53], [-1.95, -3.69, 12.53], [-3.9, -1.59, 12.53], [-3.9, -4.12, 14.48], [-1.95, -1.59, 14.48], [-1.95, -1.9, 16.43], [-1.95, -3.69, 16.43], [-3.9, -1.59, 16.43], [-3.9, -4.12, 18.37], [-1.95, -1.59, 18.37], [-1.96, -1.9, 20.32], [-1.96, -3.67, 20.29], [-3.9, -1.59, 20.34], [-3.94, -4.13, 22.39], [-1.87, -1.62, 22.28], [-2.22, -1.74, 24.17], [-1.82, -3.51, 24.36], [-3.99, -1.66, 24.03], [-3.89, -0.17, 6.76], [-5.85, -5.68, 6.75], [-5.84, -6.05, 8.59], [-1.95, 0.44, 8.61], [-7.79, -5.69, 8.63], [-3.89, -0.01, 10.62], [-5.85, -5.71, 10.6], [-5.84, -6.04, 12.53], [-1.95, 0.44, 12.53], [-7.79, -5.72, 12.53], [-3.9, 0.02, 14.48], [-5.84, -5.72, 14.48], [-5.84, -6.04, 16.43], [-1.95, 0.44, 16.43], [-7.79, -5.72, 16.43], [-3.9, 0.02, 18.37], [-5.84, -5.72, 18.37], [-5.84, -6.03, 20.31], [-1.93, 0.46, 20.32], [-7.78, -5.73, 20.3], [-3.97, 0.09, 22.17], [-5.87, -5.74, 22.34], [-5.78, -6.19, 24.22], [-1.91, 0.33, 24.19], [-7.72, -5.73, 24.45], [-7.78, 3.96, 6.76], [-9.74, -1.55, 6.75], [-9.73, -1.92, 8.59], [-9.74, -3.69, 8.61], [-3.9, -5.69, 8.63], [-7.78, 4.12, 10.62], [-9.74, -1.57, 10.6], [-9.74, -1.9, 12.53], [-9.74, -3.69, 12.53], [-3.9, -5.72, 12.53], [-3.9, -8.25, 14.48], [-9.74, -1.59, 14.48], [-9.74, -1.9, 16.43], [-9.74, -3.69, 16.43], [-3.9, -5.72, 16.43], [-3.9, -8.25, 18.37], [-9.74, -1.59, 18.37], [-9.73, -1.88, 20.32], [-9.74, -3.66, 20.37], [-3.91, -5.7, 20.36], [-11.66, -4.11, 22.34], [-9.71, -1.48, 22.27], [-9.74, -1.99, 24.13], [-9.66, -3.71, 23.91], [-3.85, -5.83, 24.11], [-10.7, -2.56, 49.28], [-9.63, -0.35, 49.29], [-5.91, -2.7, 49.29], [-1.93, 0.53, 47.49], [-3.88, -3.6, 47.51], [-2.92, -1.54, 45.82], [-4.85, -5.66, 45.82], [-10.7, -2.56, 44.36], [-8.75, 1.57, 44.36], [-9.73, -0.5, 42.95], [-5.83, -2.56, 42.95], [-1.94, 0.54, 41.21], [-3.89, -3.6, 41.21], [-2.91, -1.53, 39.55], [-4.86, -5.66, 39.55], [-10.7, -2.56, 38.08], [-8.75, 1.57, 38.08], [-9.73, -0.5, 36.67], [-5.83, -2.56, 36.67], [-1.94, 0.54, 34.93], [-3.89, -3.6, 34.93], [-2.91, -1.53, 33.27], [-4.86, -5.66, 33.27], [-10.7, -2.56, 31.8], [-8.75, 1.57, 31.8], [-9.78, -0.47, 30.39], [-5.77, -2.6, 30.38], [-1.96, 0.56, 28.74], [-3.86, -3.6, 28.51], [-2.45, -1.65, 27.05], [-5.26, -5.58, 27.02], [-8.24, 1.18, 25.92], [-4.85, -0.49, 49.28], [-3.79, 1.72, 49.29], [-7.86, 3.5, 49.29], [-7.78, -1.54, 47.49], [-5.83, 2.6, 47.51], [-8.76, -3.6, 45.82], [-6.8, 0.54, 45.82], [-4.86, -0.5, 44.36], [-6.8, -4.63, 44.36], [-3.88, 1.57, 42.95], [-7.78, 3.64, 42.95], [-7.78, -1.53, 41.21], [-5.83, 2.6, 41.21], [-8.75, -3.6, 39.55], [-6.8, 0.54, 39.55], [-4.86, -0.5, 38.08], [-6.8, -4.63, 38.08], [-3.88, 1.57, 36.67], [-7.78, 3.64, 36.67], [-7.78, -1.53, 34.93], [-5.83, 2.6, 34.93], [-8.75, -3.6, 33.27], [-6.8, 0.54, 33.27], [-4.86, -0.5, 31.8], [-6.8, -4.63, 31.8], [-3.94, 1.6, 30.4], [-7.76, 3.63, 30.39], [-7.77, -1.52, 28.76], [-5.86, 2.61, 28.55], [-9.25, -3.22, 27.03], [-6.23, 0.16, 27.07], [-7.25, -4.29, 25.88]], "largest_force_eV_per_A": 0.072}, "notes_on_the_results": {"warnings": ["CdZnTe₂'s bare levels, and so the dipole, are those of its partly filled plane, and may be far from a real surface's. So may the line-up, where the crystals hardly bond.", "Alone, the slab of CdZnTe₂ has rearranged, moving an atom of Zn by 1.4 Å. Its bare levels are that slab's, and the work is measured against it."]}, "run_times": ["structure search with the learned potential PET-MAD and D3 (189 atoms): 651 s on 16 vCPUs (AMD EPYC).", "r²SCAN+rVV10 potentials and edges of a bulk crystal in our DFT code, 2 runs (4 to 5 atoms): 4 to 5 s each on 16 vCPUs (AMD EPYC).", "HSE06 band edges of a bulk crystal in our DFT code, 2 runs (4 to 5 atoms): 8 to 10 s each on 16 vCPUs (AMD EPYC).", "r²SCAN+rVV10 relaxation of a slab in our DFT code, 5 runs (64 to 189 atoms): 70 to 897 s each on 16 vCPUs (Intel Xeon).", "r²SCAN+rVV10 single point of a slab in our DFT code, 5 runs (64 to 189 atoms): 48 to 442 s each on 16 vCPUs (AMD EPYC, Intel Xeon)."]}